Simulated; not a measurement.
{"formula": "FrSc5Se8", "space_group": "C2/m", "property": "orbital make-up of the electronic states", "method": {"name": "r²SCAN+rVV10, with Löwdin's projections of the states", "program": "our DFT code", "known_error": "In our tests on 61 crystals, our DFT code and VASP agreed within 0.05 eV on a centre and 1 point on a share nine times in ten, but another choice of orbitals often changes a share by 10 to 60% of itself, and typically moves a centre by 0.1 eV, or by 0.3 for an early metal's d and 0.7 for a metal's p."}, "notes": ["Our DFT code projects the states on free atoms' orbitals, made orthogonal by Löwdin's method, and our own script averages over energy, so counts and shares are approximate.", "A shell's centre is the mean energy of the middle 80% of its filled states, over all its element's atoms, and its marks are the means around their 10% and 90% points. Its count includes its share of the bonds, so a formally empty shell has one too.", "Energies are from the valence-band top, and states are counted down to −17 eV. A shell may have gaps between its marks, so its centre is a mean and needn't be a level. Weight in a distant band can pull a mark far out, and the centre too.", "The shares of the highest filled and the lowest empty state are means over any states that are degenerate with them. Those within 0.3 eV can differ, since a flatter band nearby can outweigh that state.", "The rest of the states lies in shells that aren't named, such as most elements' outer s, or in no orbital, as between the atoms. Most metals' empty p shells aren't projected on, so their neighbours' counts and shares take in part of that weight.", "The d shell of Sc is wide enough to take in part of the neighbours' states, so its weight in the filled states can be too high.", "These states are calculated without spin–orbit coupling, which would split Se 4p.", "The remaining notes are on the crystal's structure and ground state.", "Nearly all the compounds of Fr from which the hull is built are copies of like elements' compounds, so a missing competing phase is likelier than usual.", "The gap in r²SCAN+rVV10 is typically 20 to 30% too narrow, by our tests.", "With spin–orbit coupling a gap in r²SCAN+rVV10 is usually too narrow, so it needn't be nearer the real one than the gap without."], "structure": {"cell": {"a": 19.896, "b": 3.882, "c": 9.654, "beta": 103.9}, "sites": [["Fr", "2a", 0, 0, 0], ["Sc", "2d", 0, 0.5, 0.5], ["Sc", "4i", 0.1574, 0, 0.4723], ["Sc", "4i", 0.2045, 0, 0.8439], ["Se", "4i", 0.0761, 0, 0.6583], ["Se", "4i", 0.2641, 0, 0.3429], ["Se", "4i", 0.3323, 0, 0.005], ["Se", "4i", 0.4133, 0, 0.6766]], "relaxed_in": "r²SCAN+rVV10", "starting_structure": "a guess, made by putting other elements into another crystal's structure, with its cell estimated from like compounds, by learned potentials and a fit to DFT's volumes"}, "values": {"filled_shells": {"Sc 3d": {"electrons_per_atom": 1.6, "centre_eV": null, "lower_mark_eV": null, "upper_mark_eV": -1.2}, "Se 4p": {"electrons_per_atom": 4.8, "centre_eV": -2.17, "lower_mark_eV": -3.7, "upper_mark_eV": -0.9}}, "shares_within_0.3_eV_of_the_valence_band_top_percent": {"Se 4p": 92, "Sc 3d": 6, "the rest": 2}, "shares_within_0.3_eV_of_the_conduction_band_bottom_percent": {"Sc 3d": 86, "Se 4p": 8, "the rest": 7}, "shares_of_the_highest_filled_state_percent": {"Se 4p": 97, "Sc 3d": 2, "the rest": 1}, "shares_of_the_lowest_empty_state_percent": {"Sc 3d": 88, "Se 4p": 5, "the rest": 7}}, "ground_state": {"method": "r²SCAN+rVV10", "program": "our DFT code", "energy_above_hull_meV_per_atom": 0, "magnetic_order": "none"}, "notes_on_the_results": {"notes": ["Part of Sc 3d lies far down, among the s bands, which pull its lower mark down to −8.3 eV, and can pull its centre too, which comes out at −2.38 eV, so neither is given as a value."]}, "run_times": {"this_property": ["Our DFT code, r²SCAN+rVV10 single point with density of states (14 atoms, 147 k-points, 1,350-point k-mesh for the density of states): 2.6 min on 16 vCPUs (Intel Xeon)."]}}